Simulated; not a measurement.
{"property": "nucleation of a metal on a surface: a small cluster, flat against heaped", "metal": "Mo", "atoms": 2, "substrate": "Ir(111)", "series": ["Mo clusters on Ir(111), by the number of atoms", "Clusters of 2 atoms on Ir(111), by the metal", "Clusters of 2 Mo atoms, by the substrate"], "slab": "The slab was cut from the bulk crystal, and its lowest 32 atoms are held. Its cell has 64 atoms.", "method": "Plane-wave PAW DFT, with a dipole correction, a 3×3 k-mesh and 0.15 eV of Gaussian smearing, from which the energies are extrapolated to none. r²SCAN+rVV10 (cutoff 570 eV) chose the structures. RPBE (420 eV) and PBEsol (420 eV) relaxed those again wherever they give a value, with no wider search. Each of these has its own lattice constant. In the DFT code each final energy had a search for lower electronic states with collinear spins, which doesn't try every magnetic order. There is no spin–orbit, zero-point or thermal term, and no vibrations were calculated. The free atom is in each method's lowest state, which needn't be the real atom's.", "search": "The learned potentials PET-MAD-S v1.6.0 and PET-OMat-S v1.0.0 (with D3) relaxed 200 random, grown and altered starts, and any that split or came within 4.3 Å of its periodic image was dropped. r²SCAN+rVV10 at 450 eV on a 2×2 k-mesh shifted off Γ began to relax 5 of their low structures, and went on with 2, of which 1 had the full settings. A potential also chose some of the relaxations' steps, but every structure here ends on DFT's own forces (at most 0.06 eV/Å, or 0.08 in the other relaxed methods).", "definitions": "A cluster is heaped if an atom sits on top of others, or stands over 1.2 Å above one and clearly further from the slab, so an upright one counts. Any other is called flat, and can be tilted, puckered or even three-dimensional. Either may be a saddle. One under which a bond of the slab has parted counts apart, as reacted. Reactions, alloying and defects weren't searched for. But for their difference, the energies are of the lower of flat and heaped, and a positive binding is a gain.", "known_errors": "This method missed our own marks against measurements. In r²SCAN+rVV10, dimers' binding on metals had a median error of 47% (0.09 eV; always guessing the measured median gives 34%), too strong in 6 of 14, with the right sign in 10 of 11 changes over 0.1 eV. Lone atoms' binding, nearly all on metals, had a median error of 26% (0.53 eV; always guessing the measured median gives 15%), too strong in 21 of 26, with the right sign in 48 of 62 changes over 0.1 eV. Whether the flat cluster of six is the lower gave the observed wetting in 50 of 59 pairs, and wrongly said 'wets' in 9 and 'does not wet' in 0, while guessing that metals alone are wetted gets 50. No nitride, silica or passivated face was among these. A search of twice the effort from another seed, on 25 random pairs of this sort, ended over 0.1 eV lower for 8 of 129 structures and as much higher for 1 (by at most 1.2 eV, or 11% of that one's binding against free atoms). It found 6 forms that the first hadn't, and missed 3. With a denser mesh (and a metal one layer thicker) or a wider sheet, the binding per atom of 12 clusters of four against free atoms moved by at most 0.09 eV (2%). Heaped less flat moved by at most 0.11 eV (10% of its mean size), but for one case whose new search missed the lowest heap, by 2.0 eV.", "energies_eV": {"binding per atom, against lone adatoms": {"r²SCAN+rVV10": -0.07, "RPBE": -0.07, "PBEsol": -0.02}, "binding of the last atom, against a lone adatom": {"r²SCAN+rVV10": -0.13, "RPBE": -0.13, "PBEsol": -0.04}, "energy per atom over the bulk metal": {"r²SCAN+rVV10": 1.22, "RPBE": 1.13, "PBEsol": 1.3}, "binding per atom, against free atoms": {"r²SCAN+rVV10": 4.77, "RPBE": 4.52, "PBEsol": 5.82}}, "agreement_on_the_sign": {"binding per atom, against lone adatoms": "too close to tell, as a value is within 0.04 eV of zero"}, "forms_not_found": {"heaped": "The potentials' search gave no heaped structure, so DFT tried none."}, "structures_in_r²SCAN+rVV10": {"surface_cell_ang": [[10.84, 0.0], [5.42, 9.39]], "flat": {"shape": "a line", "raised_atoms": 0, "distances_between_neighbours_ang": [2.51], "each_atom's_nearest_in_the_slab_ang": ["Ir 2.33, Ir 2.49, Ir 2.58", "Ir 2.33, Ir 2.49, Ir 2.58"], "heights_over_the_clean_slab's_highest_atom_but_H_ang": [1.92, 1.92], "largest_move_of_a_slab_atom_but_H_ang": 0.18, "bader_charge_e": 1.28, "atoms'_Hirshfeld_moments_muB": [0.5, 0.4], "moment_of_the_cell_muB": 1.1, "work_function_eV": 4.25, "binding_within_the_cluster_lifted_off_and_frozen_eV": 1.75, "binding_of_that_frozen_cluster_to_the_slab_eV": 7.78, "distance_to_its_periodic_image_ang": 8.3, "atoms_from_its_middle_ang": ["Mo 0.63 -1.09 0.00", "Mo -0.63 1.09 0.00"], "nearest_slab_atoms_ang": ["Ir 1.97 -0.44 -1.79", "Ir 0.61 1.92 -1.79", "Ir -0.93 -0.54 -1.86", "Ir -2.26 1.88 -1.84", "Ir 0.50 -2.89 -1.84"]}}, "lone_adatom": {"binding_against_the_free_atom_eV": {"r²SCAN+rVV10": 4.83, "RPBE": 4.59, "PBEsol": 5.84}, "in_r²SCAN+rVV10": {"each_atom's_nearest_in_the_slab_ang": ["Ir 2.35, Ir 2.35, Ir 2.35"], "heights_over_the_clean_slab's_highest_atom_but_H_ang": [1.75], "largest_move_of_a_slab_atom_but_H_ang": 0.17, "bader_charge_e": 0.83, "atoms'_Hirshfeld_moments_muB": [0.0], "moment_of_the_cell_muB": 0.0, "work_function_eV": 4.55}}, "free_atom's_unpaired_electrons": {"r²SCAN+rVV10": 6.0, "RPBE": 6.0, "PBEsol": 6.0}, "bulk_metal_cohesive_energy_eV": {"r²SCAN+rVV10": 5.99, "RPBE": 5.65, "PBEsol": 7.12}, "clean_slab_in_r²SCAN+rVV10": {"work_function_eV": 5.57}, "run_times": ["search for a cluster's structures on the learned potential PET-MAD-S v1.6.0, 2 runs (65 to 66 atoms): 147 to 226 s each on 8 vCPUs (AMD EPYC, Intel Xeon).", "search for a cluster's structures on the learned potential PET-OMat-S v1.0.0, 2 runs (65 to 66 atoms): 82 to 178 s each on 8 vCPUs (AMD EPYC).", "r²SCAN+rVV10 points of a first look at a cluster (first steps chosen on PET-MAD-S v1.6.0, corrected to them), in the DFT code, 4 runs (65 to 66 atoms): 264 to 1,182 s each on 8 vCPUs (AMD EPYC, Intel Xeon).", "r²SCAN+rVV10 points of a first look at a cluster (first steps chosen on PET-OMat-S v1.0.0, corrected to them), in the DFT code, 3 runs (66 atoms): 602 to 814 s each on 8 vCPUs (Intel Xeon).", "r²SCAN+rVV10 points that relax a cluster (first steps chosen on PET-MAD-S v1.6.0, corrected to them), in the DFT code, 2 runs (65 to 66 atoms): 110 to 736 s each on 8 vCPUs (Intel Xeon).", "r²SCAN+rVV10 points that relax a cluster, with the search for lower states (first steps chosen on PET-OMat-S v1.0.0, corrected to them), in the DFT code (66 atoms): 1,117 s on 16 vCPUs (Intel Xeon).", "RPBE points that relax a cluster, with the search for lower states (first steps chosen on PET-OMat-S v1.0.0, corrected to them), in the DFT code (66 atoms): 717 s on 16 vCPUs (AMD EPYC).", "PBEsol points that relax a cluster, with the search for lower states (first steps chosen on PET-OMat-S v1.0.0, corrected to them), in the DFT code (66 atoms): 325 s on 16 vCPUs (AMD EPYC).", "r²SCAN+rVV10 single points of a cluster lifted off its slab, with the search for lower states, in the DFT code (2 atoms): 114 s on 8 vCPUs (Intel Xeon).", "r²SCAN+rVV10 relaxation of a bulk metal in the DFT code, 2 runs (1 atoms): 11 to 12 s each on 8 vCPUs (AMD EPYC).", "r²SCAN+rVV10 relaxation of a clean slab (64 atoms): 576 s on 16 vCPUs (AMD EPYC).", "test of whether clusters break a slab's bonds, on the learned potential PET-MAD-S v1.6.0 (68 atoms): 176 s on 4 vCPUs (AMD EPYC).", "test of whether clusters break a slab's bonds, on the learned potential PET-OMat-S v1.0.0 (68 atoms): 69 s on 4 vCPUs (AMD EPYC).", "r²SCAN+rVV10 points that relax a cluster, with the search for lower states (first steps chosen on PET-MAD-S v1.6.0, corrected to them), in the DFT code (65 atoms): 1,058 s on 16 vCPUs (AMD EPYC).", "RPBE relaxation of a bulk metal in the DFT code, 2 runs (1 atoms): 7 to 9 s each on 8 vCPUs (AMD EPYC).", "RPBE relaxation of a clean slab, 2 runs (64 atoms): 17 to 222 s each on 16 vCPUs (AMD EPYC).", "RPBE points that relax a cluster, with the search for lower states (first steps chosen on PET-MAD-S v1.6.0, corrected to them), in the DFT code (65 atoms): 322 s on 16 vCPUs (AMD EPYC).", "PBEsol relaxation of a bulk metal in the DFT code, 2 runs (1 atoms): 7 to 8 s each on 8 vCPUs (AMD EPYC).", "PBEsol relaxation of a clean slab, 2 runs (64 atoms): 17 to 204 s each on 16 vCPUs (AMD EPYC).", "PBEsol points that relax a cluster, with the search for lower states (first steps chosen on PET-MAD-S v1.6.0, corrected to them), in the DFT code (65 atoms): 470 s on 16 vCPUs (Intel Xeon).", "r²SCAN+rVV10 single point of a clean slab, with the search for lower states, in the DFT code (64 atoms): 574 s on 16 vCPUs (AMD EPYC).", "r²SCAN+rVV10 states of a free atom in the DFT code (1 atoms): 34 s on 8 vCPUs (AMD EPYC).", "RPBE single point of a clean slab, with the search for lower states, in the DFT code (64 atoms): 209 s on 16 vCPUs (AMD EPYC).", "RPBE states of a free atom in the DFT code (1 atoms): 9 s on 8 vCPUs (AMD EPYC).", "PBEsol single point of a clean slab, with the search for lower states, in the DFT code (64 atoms): 223 s on 16 vCPUs (AMD EPYC).", "PBEsol states of a free atom in the DFT code (1 atoms): 10 s on 8 vCPUs (AMD EPYC)."]}